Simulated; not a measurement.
{"material": "I4₁md NbAs(001) on F-43m CdS(110)", "family": "metals on semiconductors and insulators", "design": {"substrate": "CdS F-43m", "film": "NbAs", "fit": 1}, "method": "One abrupt interface between two stoichiometric slabs in vacuum, at 0 K, with the film strained to the substrate. The bulk runs that line the slabs up are on that build too, but HSE06's edges are from an earlier one, and keep the places that they have there against the middle of r²SCAN+rVV10's gap. Indices are on the axes of each space group's standard setting. Each crystal was relaxed beforehand in r²SCAN+rVV10 in VASP. The learned potential PET-MAD ranked its faces and endings, and with D3 chose the arrangement, and but for magnetic metals and some other magnets set the film's thinning and inner displacements and each slab's far face, which DFT holds as they are. On earlier builds of our DFT code (PAW, 480 eV, dipole correction), r²SCAN+rVV10 first relaxed up to 6 Å on each side of the interface, and the same atoms of each slab alone, for up to three pairs of endings. The reported pair is the one that then had the highest work of separation less the cost of its two cuts, which is the potential's less what the bare slabs gain in DFT. The (001) of NbAs is cut with its metal outermost. Wherever its bare slab's outer plane isn't yet wholly of As, the method starts that slab again with its outer bilayer slid and turned over, so that each Nb lies over an atom of As in the next bilayer, and each As over one of Nb. The film is then joined to the substrate again. PET-MAD, with D3, tries 48 placings of the two relaxed slabs as rigid bodies, and r²SCAN+rVV10 relaxes the best. That cell ends 0.07 J/m² above the first, so the first is reported. In the reported joined cell, NbAs's outer plane is still wholly of Nb. The other bare slab is the search's own, and may not be its lowest. Band edges are those of the unstrained bulk crystals in HSE06, plus any spin–orbit shift, lined up by the atoms' potentials in each slab's middle, and followed to the interface along any field there. The spin–orbit shifts of CdS are from r²SCAN in VASP.", "check_against_measurements": {"summary": "The barriers were compared with published measurements on 249 pairs, whatever face was measured and with a pair's two barriers related by its measured gap, and were 0.45 eV off for electrons and 0.53 for holes (root mean square), with the largest misses on wide gaps. Their differences between two substrates under one metal beat predicting none, though for electrons only narrowly without the gaps of over 5 eV, but those between two metals on one substrate didn't: they were 0.44 eV off against 0.38, though 70% of those measured at 0.2 eV or more had the right sign. The works were compared with those of 62 pairs, mostly from liquid drops on ceramics or glass and then raised by 28% (the median by which the solid metals' calculated surface energies exceed their liquids' measured surface tensions), and were 0.76 J/m² too high on average, most of all on nitrides, SiC and diamond, and their differences were worse than predicting none (1.04 against 0.54 J/m²). The dipole is unchecked. Where two metals' barriers were calculated to differ by 0.65 eV or more, the measured difference was typically a third of that, so a ranking of metals is the calculation's, and may not hold in real contacts. The 25 electron barriers that were calculated at 0.6 eV or less, with 1.5 eV or more for holes, were 0.5 eV too low on average. About a fifth of the library was added after this comparison: most of its magnets, ordered alloys and semimetals, every crystal of over 24 atoms, and those with Pr, Nd or a noble gas. Eleven electron barriers with those metals, seven of them Cr's, were then 0.77 eV off, or 0.43 without Cr on BN, which was 2.2 eV too low. Three more were stopped unfinished.", "properties": {"electron barrier": {"bar": "missed, with an error in a change of substrate of 0.63 eV, against a bar of 0.40 and 1.31 for predicting no change", "least_change_taken_as_resolved": "0.65 eV"}, "hole barrier": {"bar": "missed, with an error in a change of substrate of 0.80 eV, against a bar of 0.40 and 1.71 for predicting no change", "least_change_taken_as_resolved": "0.8 eV"}}, "failed": {"a barrier's change between two metals on one substrate": "an error of 0.44 eV, against a bar of 0.40 and 0.38 for predicting no change", "work of separation": "an error in a change of 1.04 J/m², against a bar of 0.45 and 0.54 for predicting no change"}}, "known_limit": "Against measurements of liquid metals on crystals with a gap, this method's works of separation did worse than predicting no change. They are those of ideal, clean faces, and can be many times the measured ones, above all on diamond, SiC and nitrides. Our DFT code often warns that a k-mesh, which is shifted off Γ, lacks the crystal's symmetry. For 107 bulk crystals with that warning, the HSE06 gaps were within 0.1 eV of VASP's. Its effect on the slabs is untested.", "warnings": ["Nothing tests how far the two crystals would react in time, or whether this interface could be grown. Other faces, endings or oxygen contents can give very different values."], "caution": "Some of these results are doubtful; see the notes after them.", "substrate": {"formula": "CdS", "space_group": "F-43m", "lattice_lengths_A": [5.862, 5.862, 5.862], "face": "(110)", "cells_in_the_ending": 1, "outer_planes_before_relaxing": "CdS, CdS at 2.1 Å", "on_the_relaxed_bare_face": "each element's outermost atom lies at a depth of 0.0 Å for S and 0.7 Å for Cd", "hse06_gap_eV": 2.11, "r2scan_rvv10_gap_without_spin_orbit_coupling_eV": 1.51, "spin_orbit_coupling_included": true, "bare_ionisation_energy_eV": 6.69, "bare_electron_affinity_eV": 4.58}, "film": {"formula": "NbAs", "space_group": "I4_1md", "lattice_lengths_A": [3.454, 3.454, 11.718], "face": "(001)", "cells_in_the_ending": 1, "outer_planes_before_relaxing": "Nb, As at 1.0 Å, Nb at 2.9 Å", "on_the_relaxed_bare_face": "each element's outermost atom lies at a depth of 0.0 Å for As and 1.0 Å for Nb", "note": "The lattice lengths are the unstrained crystal's, and the bare levels the strained film's.", "bare_work_function_eV": 4.5}, "fit": "6 cells of NbAs(001) on 3 of CdS(110), with [010] along [1-1-2], in 72.9 Å² and 114 atoms; the film is strained by +3.9% and −2.0% in the plane and −0.7% along its normal", "values": {"electron_barrier_eV": null, "hole_barrier_eV": null, "work_of_separation_J_per_m2": 0.47, "shortest_distance_across_A": null, "interface_dipole_eV": null}, "standard_errors": {"electron_barrier_eV": null, "hole_barrier_eV": null, "interface_dipole_eV": null}, "definitions": {"electron_barrier_eV": "The substrate's conduction edge less the Fermi level.", "hole_barrier_eV": "The Fermi level less the substrate's valence edge.", "work_of_separation_J_per_m2": "The energy to part the interface into two relaxed slabs, with the film still strained.", "shortest_distance_across_A": "The shortest distance between an atom of the substrate and one of the film.", "interface_dipole_eV": "How far joining raises the film's levels against the substrate's, from where a common vacuum level puts them.", "standard_errors": "Rough allowances for tied endings, a field in a slab, charge in r²SCAN's bands or a semimetal's gap on the k-mesh. They aren't statistical, and leave out the method's own error."}, "search": ["the learned potential PET-MAD, with D3's dispersion, relaxed 32 placings, and has a work of separation of 2.37 J/m² for this one, against its own bare slabs", "CdS ends, before relaxing and in one cell of its face, in CdS, CdS at 2.1 Å", "NbAs ends, before relaxing and in one cell of its face, in Nb, As at 1.0 Å, Nb at 2.9 Å"], "other_endings": [], "bonding": null, "structure": {"cell_A": [[4.145, 5.862, 0.0], [-8.29, 5.862, 0.0], [0.0, 0.0, 46.08]], "symbols": "Cd S Cd S Cd S Cd S Cd S Cd S Cd S Cd S Cd S Cd S Cd S Cd S Cd S Cd S Cd S Cd S Cd S Cd S Cd S Cd S Cd S Cd S Cd S Cd S Cd S Cd S Cd S Cd S Cd S Cd S Cd S Cd S Cd S As Nb As Nb As Nb As Nb As Nb As Nb As Nb As Nb As Nb As Nb As Nb As Nb As Nb As Nb As Nb As Nb As Nb As Nb As Nb As Nb As Nb As Nb As Nb As Nb", "substrate_atoms": 66, "positions_from_the_learned_potential_A": [[-4.14, 6.3, 7.36], [-2.06, 7.45, 6.71], [-2.07, 8.83, 8.81], [-4.14, 10.28, 8.98], [-4.14, 5.91, 11.04], [-2.07, 7.37, 10.95], [-2.07, 8.79, 13.05], [-4.15, 10.26, 13.05], [-4.15, 5.86, 15.13], [-2.07, 7.33, 15.13], [-2.07, 8.79, 17.2], [-4.15, 10.26, 17.2], [-4.15, 5.86, 19.27], [-2.07, 7.33, 19.27], [-2.07, 8.79, 21.34], [-4.15, 10.26, 21.34], [-4.19, 5.8, 23.43], [-2.14, 7.29, 23.44], [-2.16, 8.54, 25.64], [-3.97, 10.3, 25.28], [-4.72, 5.19, 27.64], [-2.75, 7.09, 27.76], [0.01, 0.44, 7.36], [-6.21, 7.45, 6.71], [2.08, 2.96, 8.81], [0.01, 4.42, 8.98], [0.0, 0.05, 11.04], [-6.21, 7.37, 10.95], [2.07, 2.93, 13.05], [0.0, 4.4, 13.05], [0.0, 0.0, 15.13], [-6.22, 7.33, 15.13], [2.07, 2.93, 17.2], [0.0, 4.4, 17.2], [0.0, 0.0, 19.27], [-6.22, 7.33, 19.27], [2.07, 2.93, 21.34], [0.0, 4.4, 21.34], [0.04, 0.12, 23.29], [-6.17, 7.39, 23.48], [2.15, 3.15, 25.38], [0.01, 4.48, 25.31], [-3.79, 11.36, 27.53], [-5.84, 9.02, 27.93], [0.01, 6.3, 7.36], [-2.06, 1.59, 6.71], [-2.07, 2.96, 8.81], [-4.14, 4.42, 8.98], [0.0, 5.91, 11.04], [-2.07, 1.51, 10.95], [-2.07, 2.93, 13.05], [-4.15, 4.4, 13.05], [0.0, 5.86, 15.13], [-2.07, 1.47, 15.13], [-2.07, 2.93, 17.2], [-4.15, 4.4, 17.2], [0.0, 5.86, 19.27], [-2.07, 1.47, 19.27], [-2.07, 2.93, 21.34], [-4.15, 4.4, 21.34], [0.01, 6.0, 23.28], [-2.04, 1.53, 23.48], [-2.03, 3.02, 25.54], [-4.26, 4.19, 25.39], [0.14, 5.57, 27.54], [-2.33, 1.95, 27.85], [0.17, 2.61, 39.37], [-2.24, 2.13, 38.47], [-0.86, 1.15, 36.45], [-1.21, 3.59, 35.47], [-2.25, 2.13, 33.55], [0.17, 2.63, 32.61], [-6.74, 7.52, 30.64], [1.23, 4.09, 29.82], [-5.36, 6.52, 39.37], [-7.77, 6.03, 38.47], [-6.39, 5.06, 36.45], [-6.74, 7.5, 35.47], [-7.77, 6.04, 33.55], [-5.35, 6.51, 32.61], [-3.93, 5.55, 30.64], [-4.32, 7.98, 29.63], [-2.59, 4.57, 39.37], [-5.01, 4.08, 38.47], [-3.63, 3.1, 36.45], [-3.97, 5.55, 35.47], [-5.0, 4.08, 33.54], [-2.58, 4.57, 32.62], [-1.21, 3.61, 30.6], [-1.54, 6.1, 29.79], [2.24, 5.54, 39.37], [-0.17, 5.06, 38.47], [1.21, 4.08, 36.45], [0.86, 6.52, 35.47], [-0.18, 5.06, 33.55], [2.25, 5.54, 32.63], [-4.67, 10.4, 30.66], [-0.9, 1.14, 29.78], [-3.28, 9.45, 39.37], [-5.7, 8.96, 38.47], [-4.32, 7.99, 36.45], [-4.66, 10.43, 35.47], [-5.7, 8.96, 33.55], [-3.27, 9.46, 32.63], [-1.9, 8.51, 30.62], [-6.39, 5.1, 29.9], [-0.52, 7.5, 39.37], [-2.94, 7.01, 38.47], [-1.55, 6.03, 36.45], [-1.9, 8.48, 35.47], [-2.94, 7.01, 33.54], [-0.53, 7.5, 32.61], [0.87, 6.53, 30.68], [-3.6, 3.06, 29.75]], "relaxed_positions_A": [[-4.14, 6.3, 7.36], [-2.06, 7.45, 6.71], [-2.07, 8.83, 8.81], [-4.14, 10.28, 8.98], [-4.14, 5.91, 11.04], [-2.07, 7.37, 10.95], [-2.07, 8.79, 13.05], [-4.15, 10.26, 13.05], [-4.15, 5.86, 15.13], [-2.07, 7.33, 15.13], [-2.07, 8.79, 17.2], [-4.15, 10.26, 17.2], [-4.15, 5.86, 19.27], [-2.07, 7.33, 19.27], [-2.07, 8.79, 21.34], [-4.15, 10.26, 21.34], [-4.17, 5.8, 23.45], [-2.14, 7.3, 23.41], [-2.16, 8.52, 25.66], [-3.96, 10.31, 25.3], [-4.67, 5.08, 27.69], [-2.77, 7.06, 27.75], [0.01, 0.44, 7.36], [-6.21, 7.45, 6.71], [2.08, 2.96, 8.81], [0.01, 4.42, 8.98], [0.0, 0.05, 11.04], [-6.21, 7.37, 10.95], [2.07, 2.93, 13.05], [0.0, 4.4, 13.05], [0.0, 0.0, 15.13], [-6.22, 7.33, 15.13], [2.07, 2.93, 17.2], [0.0, 4.4, 17.2], [0.0, 0.0, 19.27], [-6.22, 7.33, 19.27], [2.07, 2.93, 21.34], [0.0, 4.4, 21.34], [0.05, 0.11, 23.31], [-6.16, 7.38, 23.45], [2.15, 3.18, 25.34], [0.01, 4.5, 25.29], [-3.85, 11.29, 27.6], [-5.89, 8.96, 27.9], [0.01, 6.3, 7.36], [-2.06, 1.59, 6.71], [-2.07, 2.96, 8.81], [-4.14, 4.42, 8.98], [0.0, 5.91, 11.04], [-2.07, 1.51, 10.95], [-2.07, 2.93, 13.05], [-4.15, 4.4, 13.05], [0.0, 5.86, 15.13], [-2.07, 1.47, 15.13], [-2.07, 2.93, 17.2], [-4.15, 4.4, 17.2], [0.0, 5.86, 19.27], [-2.07, 1.47, 19.27], [-2.07, 2.93, 21.34], [-4.15, 4.4, 21.34], [0.02, 6.01, 23.28], [-2.03, 1.53, 23.47], [-2.02, 3.02, 25.58], [-4.25, 4.18, 25.36], [0.2, 5.64, 27.51], [-2.33, 1.96, 27.88], [0.17, 2.61, 39.47], [-2.25, 2.13, 38.56], [-0.87, 1.15, 36.55], [-1.21, 3.59, 35.56], [-2.25, 2.13, 33.64], [0.16, 2.62, 32.68], [-6.75, 7.53, 30.7], [1.23, 4.11, 29.77], [-5.36, 6.52, 39.47], [-7.77, 6.03, 38.56], [-6.39, 5.06, 36.55], [-6.74, 7.5, 35.56], [-7.77, 6.03, 33.64], [-5.35, 6.53, 32.67], [-3.93, 5.56, 30.69], [-4.34, 7.96, 29.63], [-2.6, 4.57, 39.47], [-5.01, 4.08, 38.56], [-3.63, 3.1, 36.55], [-3.98, 5.55, 35.56], [-5.01, 4.09, 33.64], [-2.58, 4.57, 32.67], [-1.2, 3.61, 30.67], [-1.54, 6.08, 29.75], [2.24, 5.55, 39.47], [-0.18, 5.06, 38.56], [1.21, 4.08, 36.55], [0.86, 6.52, 35.56], [-0.17, 5.07, 33.64], [2.25, 5.54, 32.69], [-4.68, 10.38, 30.71], [-0.9, 1.11, 29.84], [-3.29, 9.45, 39.47], [-5.7, 8.97, 38.56], [-4.32, 7.99, 36.55], [-4.67, 10.43, 35.56], [-5.7, 8.96, 33.64], [-3.28, 9.44, 32.69], [-1.92, 8.48, 30.66], [-6.39, 5.1, 29.97], [-0.52, 7.5, 39.47], [-2.94, 7.01, 38.56], [-1.56, 6.04, 36.55], [-1.9, 8.48, 35.56], [-2.94, 7.01, 33.64], [-0.54, 7.51, 32.68], [0.84, 6.51, 30.73], [-3.62, 3.08, 29.83]], "largest_force_eV_per_A": 0.06}, "notes_on_the_results": {"warnings": ["The Fermi level has reached r²SCAN's own conduction band, whose carriers hold it back, so the barriers are less sure. The edges are read just behind the relaxed atoms.", "The joined cell has rearranged, moving an atom of S in CdS by 1.7 Å, and another search could end elsewhere.", "Alone, the slab of NbAs has rearranged, moving an atom of Nb by 2.1 Å. Its bare levels are that slab's, and the work is measured against it.", "The new slab is one more start, and not a search of the face's reconstructions, and the second joined cell is one more placing. A lower joined cell would have a higher work, and could have another line-up and dipole. The comparison with measurements had each search's own bare slabs and joined cell, so it doesn't test a work that is found this way.", "The two joined cells are within 0.15 J/m² of each other, so either may form."], "why_null": "Values of electron_barrier_eV, hole_barrier_eV, shortest_distance_across_A, interface_dipole_eV and bonding that aren't known to be sound are left out."}, "run_times": ["structure search with the learned potential PET-MAD and D3 (114 atoms): 120 s on 16 vCPUs (AMD EPYC).", "r²SCAN+rVV10 potentials and edges of a bulk crystal in our DFT code (2 atoms): 13 s on 16 vCPUs (Intel Xeon).", "HSE06 band edges of a bulk crystal in our DFT code (2 atoms): 7 s on 16 vCPUs (Intel Xeon).", "r²SCAN+rVV10 relaxation of a slab in our DFT code, 3 runs (48 to 114 atoms): 41 to 202 s each on 16 vCPUs (Intel Xeon).", "r²SCAN+rVV10 single point of a slab in our DFT code, 3 runs (48 to 114 atoms): 106 to 992 s each on 16 vCPUs (Intel Xeon).", "r²SCAN+rVV10 single point of a slab in our DFT code, 3 runs (66 to 114 atoms): 48 to 232 s each on 16 vCPUs (AMD EPYC).", "r²SCAN+rVV10 single point of a slab in our DFT code, 2 runs (48 atoms): 80 to 88 s each on 8 vCPUs (AMD EPYC).", "potentials and band edges of a bulk crystal in our DFT code, in r²SCAN+rVV10 (2 atoms): 8 s on 16 vCPUs (Intel Xeon).", "r²SCAN+rVV10 relaxation of a slab in our DFT code (48 atoms): 61 s on 8 vCPUs (AMD EPYC).", "search of a film's placings with the learned potential PET-MAD and D3 (114 atoms): 93 s on 16 vCPUs (AMD EPYC).", "r²SCAN+rVV10 relaxation of a slab in our DFT code (114 atoms): 526 s on 16 vCPUs (AMD EPYC).", "HSE06 band edges of CdS, at listed points and over the zone, in our DFT code (2 atoms): 10 s on 16 vCPUs (AMD EPYC)."]}